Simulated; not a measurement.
{"series": "Adsorption of aromatic rings on amorphous Si₃N₄ with 4.3 NH₂ and 4.3 NH per nm²", "what_changes": "the ring", "about": "These values are gathered from the members' own records, and the series may have further members that aren't given here. A pair of members is compared in the methods that have both. The methods disagree on it if two put it in opposite orders, each by more than any stated margin, and it's otherwise too close to tell if one is within that margin. Signs are counted likewise. A percentage is null where the mean size is within the margin. Agreement between methods doesn't show that they're right.", "quantities": [{"quantity": "adsorption energy, in eV", "methods_and_checks": ["Plane-wave PAW DFT, with one adsorbate in a periodic slab's cell. A learned potential proposed the poses, r²SCAN+rVV10 relaxed the best, and the other functionals took its lowest structure, which they relaxed again on metals and left as it was elsewhere, so another form may be lower in them. Each value is for the lowest structure found in which the adsorbate stays whole, counted from the clean slab and the free adsorbate, and is negative for binding. A member that reacted in every start, or in effect in its lowest structure, is missing. Reactions weren't searched for and no barrier was calculated, so a member with no remark on a lower product may be only metastable too. Members can also differ in their cell, as each one's coverage shows, and unlike surfaces in their slab's thickness and in how fully they're ended."], "members": [{"member": "C6H6", "note": "0.9 per nm²; no bond to the surface; counted from a metastable form of the clean slab; its class is unchecked against measurements", "r²SCAN+rVV10": -0.53, "rev-vdW-DF2": -0.46, "RPBE-D3": -0.56, "HSE06-D3": -0.63, "ωB97M-V": -0.59}, {"member": "pyridine", "note": "0.9 per nm²; N bonded to the surface's Si at 2.17 Å; counted from a metastable form of the clean slab; its class is unchecked against measurements", "r²SCAN+rVV10": -0.73, "rev-vdW-DF2": -0.65, "RPBE-D3": -0.65, "HSE06-D3": -0.75, "ωB97M-V": -0.75}, {"member": "pyrrole", "note": "0.9 per nm²; hydrogen-bonded; counted from a metastable form of the clean slab; its class is unchecked against measurements", "r²SCAN+rVV10": -0.79, "rev-vdW-DF2": -0.71, "RPBE-D3": -0.82, "HSE06-D3": -0.86, "ωB97M-V": -0.78}, {"member": "thiophene", "note": "0.9 per nm²; no bond to the surface; counted from a metastable form of the clean slab; its class is unchecked against measurements", "r²SCAN+rVV10": -0.55, "rev-vdW-DF2": -0.49, "RPBE-D3": -0.58, "HSE06-D3": -0.67, "ωB97M-V": -0.61}, {"member": "imidazole", "note": "0.9 per nm²; hydrogen-bonded; counted from a metastable form of the clean slab; its class is unchecked against measurements", "r²SCAN+rVV10": -0.96, "rev-vdW-DF2": -0.9, "RPBE-D3": -0.97, "HSE06-D3": -1.03, "ωB97M-V": -0.95}, {"member": "triazole", "note": "0.9 per nm²; hydrogen-bonded; counted from a metastable form of the clean slab; its class is unchecked against measurements", "r²SCAN+rVV10": -1.09, "rev-vdW-DF2": -1.02, "RPBE-D3": -1.03, "HSE06-D3": -1.12, "ωB97M-V": -1.11}, {"member": "benzotriazole", "note": "0.9 per nm²; hydrogen-bonded; counted from a metastable form of the clean slab; its class is unchecked against measurements", "r²SCAN+rVV10": -1.08, "rev-vdW-DF2": -0.99, "RPBE-D3": -1.07, "HSE06-D3": -1.16, "ωB97M-V": -1.12}], "agreement": {"margin": 0.05, "all methods": {"on_each_member's_sign": {"agree": 7, "disagree": 0}, "on_each_pair's_order": {"agree": 18, "disagree": 0, "too_close_to_tell": 3}}, "rev-vdW-DF2 against r²SCAN+rVV10": {"on_each_member's_sign": {"agree": 7, "disagree": 0}, "on_each_pair's_order": {"agree": 19, "disagree": 0, "too_close_to_tell": 2}, "mean_difference": 0.0729, "mean_absolute_difference_as_percent_of_the_mean_size": 8.9, "mean_absolute_difference_in_changes_between_members_as_percent_of_their_mean_size": 4.7}, "RPBE-D3 against r²SCAN+rVV10": {"on_each_member's_sign": {"agree": 7, "disagree": 0}, "on_each_pair's_order": {"agree": 19, "disagree": 0, "too_close_to_tell": 2}, "mean_difference": 0.00714, "mean_absolute_difference_as_percent_of_the_mean_size": 4.4, "mean_absolute_difference_in_changes_between_members_as_percent_of_their_mean_size": 18.5}, "HSE06-D3 against r²SCAN+rVV10": {"on_each_member's_sign": {"agree": 7, "disagree": 0}, "on_each_pair's_order": {"agree": 19, "disagree": 0, "too_close_to_tell": 2}, "mean_difference": -0.07, "mean_absolute_difference_as_percent_of_the_mean_size": 8.6, "mean_absolute_difference_in_changes_between_members_as_percent_of_their_mean_size": 15.2}, "ωB97M-V against r²SCAN+rVV10": {"on_each_member's_sign": {"agree": 7, "disagree": 0}, "on_each_pair's_order": {"agree": 18, "disagree": 0, "too_close_to_tell": 3}, "mean_difference": -0.0257, "mean_absolute_difference_as_percent_of_the_mean_size": 3.8, "mean_absolute_difference_in_changes_between_members_as_percent_of_their_mean_size": 12.5}}}]}